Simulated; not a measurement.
{"series": "Ideal strengths of D5₁₃ Pd2Al3", "what_changes": "the load", "about": "These values are gathered from the members' own records, and the series may have further members that aren't given here. A pair of members is compared in the methods that have both. The methods disagree on it if two put it in opposite orders, each by more than any stated margin, and it's otherwise too close to tell if one is within that margin. Signs are counted likewise. A percentage is null where the mean size is within the margin. Agreement between methods doesn't show that they're right.", "quantities": [{"quantity": "the peak stress, in GPa", "methods_and_checks": [{"for": ["tension along [0 0 0 1]", "tension along [1 0 -1 0]", "tension along [2 -1 -1 0]"], "about": "The ideal strength is the first peak of the true stress against the engineering strain, along a path that keeps the cell's periodicity and the symmetry that the load leaves. It is an upper bound for a crystal with no defects, and real ones usually fail far below it. Each functional followed its own path in VASP 6.6.1 (a patched build). On the cases calculated so far, the main method missed its check against published measurements, most of them taken from abstracts or at second hand: the limit in tension should be at least the strength of the best whiskers, nanowires and sheets, and was 2.4 times that at the median of 31 axes. But it was over 10% below in 5, mostly fcc metals along [1 1 0], whose measurements are themselves doubtful. Over all, the order was right in 84% of the pairs whose measurements differ by over 30%."}, {"for": ["shear on (0 0 0 1) along [-1 2 -1 0]", "shear on (1 0 -1 1) along [-1 2 -1 0]", "shear on (1 1 -2 0) along [0 0 0 1]"], "about": "The ideal strength is the first peak of the true stress against the engineering strain, along a path that keeps the cell's periodicity and the symmetry that the load leaves. It is an upper bound for a crystal with no defects, and real ones usually fail far below it. Each functional followed its own path in VASP 6.6.1 (a patched build). On the cases calculated so far, the main method missed its check against published measurements, most of them taken from abstracts or at second hand: a crystal's lowest limit in shear differed from the stress at an indenter's first pop-in by 38% (1.9 GPa) at the median of 22 crystals, and was the higher in 12, and the order was right in 83% of the pairs whose measurements differ by over 30%."}], "members": [{"member": "tension along [0 0 0 1]", "r2SCAN": 16.9, "PBEsol": 16.0, "RPBE": 13.2}, {"member": "tension along [1 0 -1 0]", "r2SCAN": 15.6, "PBEsol": 14.5, "RPBE": 12.4}, {"member": "tension along [2 -1 -1 0]", "note": "In r²SCAN the path becomes unstable at about 13.7% strain and 18.8 GPa, which is 88% of its highest stress, by a soft phonon at q = (0, 0.5, 0). Beyond that the crystal would leave this path. It may fail there, or turn into a less symmetric form that carries more, which wasn't followed.", "r2SCAN": 21.3, "PBEsol": 20.8, "RPBE": 17.3}, {"member": "shear on (0 0 0 1) along [-1 2 -1 0]", "r2SCAN": 10.3, "PBEsol": 9.45, "RPBE": 7.99}, {"member": "shear on (1 0 -1 1) along [-1 2 -1 0]", "note": "In r²SCAN the path becomes unstable at about 22.5% strain and 13.6 GPa, which is 96% of its highest stress, by a long elastic wave that runs along about (-0.9, -0.1, 0.4) in x, y and z and moves the atoms along (-0.5, 0.3, -0.8). Beyond that the crystal would leave this path. It may fail there, or turn into a less symmetric form that carries more, which wasn't followed.", "r2SCAN": 14.1, "PBEsol": 12.9, "RPBE": 11.1}, {"member": "shear on (1 1 -2 0) along [0 0 0 1]", "r2SCAN": 9.44, "PBEsol": 8.73, "RPBE": 7.38}], "agreement": {"margin": 0.2, "all methods": {"on_each_member's_sign": {"agree": 6, "disagree": 0}, "on_each_pair's_order": {"agree": 15, "disagree": 0}}, "PBEsol against r2SCAN": {"on_each_member's_sign": {"agree": 6, "disagree": 0}, "on_each_pair's_order": {"agree": 15, "disagree": 0}, "mean_difference": -0.877, "mean_absolute_difference_as_percent_of_the_mean_size": 6.0, "mean_absolute_difference_in_changes_between_members_as_percent_of_their_mean_size": 5.9}, "RPBE against r2SCAN": {"on_each_member's_sign": {"agree": 6, "disagree": 0}, "on_each_pair's_order": {"agree": 15, "disagree": 0}, "mean_difference": -3.04, "mean_absolute_difference_as_percent_of_the_mean_size": 20.8, "mean_absolute_difference_in_changes_between_members_as_percent_of_their_mean_size": 17.5}}}, {"quantity": "the strain at the peak, in per cent", "methods_and_checks": [{"for": ["tension along [0 0 0 1]", "tension along [1 0 -1 0]", "tension along [2 -1 -1 0]"], "about": "The ideal strength is the first peak of the true stress against the engineering strain, along a path that keeps the cell's periodicity and the symmetry that the load leaves. It is an upper bound for a crystal with no defects, and real ones usually fail far below it. Each functional followed its own path in VASP 6.6.1 (a patched build). On the cases calculated so far, the main method missed its check against published measurements, most of them taken from abstracts or at second hand: the limit in tension should be at least the strength of the best whiskers, nanowires and sheets, and was 2.4 times that at the median of 31 axes. But it was over 10% below in 5, mostly fcc metals along [1 1 0], whose measurements are themselves doubtful. Over all, the order was right in 84% of the pairs whose measurements differ by over 30%."}, {"for": ["shear on (0 0 0 1) along [-1 2 -1 0]", "shear on (1 0 -1 1) along [-1 2 -1 0]", "shear on (1 1 -2 0) along [0 0 0 1]"], "about": "The ideal strength is the first peak of the true stress against the engineering strain, along a path that keeps the cell's periodicity and the symmetry that the load leaves. It is an upper bound for a crystal with no defects, and real ones usually fail far below it. Each functional followed its own path in VASP 6.6.1 (a patched build). On the cases calculated so far, the main method missed its check against published measurements, most of them taken from abstracts or at second hand: a crystal's lowest limit in shear differed from the stress at an indenter's first pop-in by 38% (1.9 GPa) at the median of 22 crystals, and was the higher in 12, and the order was right in 83% of the pairs whose measurements differ by over 30%."}], "members": [{"member": "tension along [0 0 0 1]", "r2SCAN": 17.5, "PBEsol": 17.5, "RPBE": 16.1}, {"member": "tension along [1 0 -1 0]", "r2SCAN": 20.0, "PBEsol": 17.5, "RPBE": 20.0}, {"member": "tension along [2 -1 -1 0]", "note": "In r²SCAN the path becomes unstable at about 13.7% strain and 18.8 GPa, which is 88% of its highest stress, by a soft phonon at q = (0, 0.5, 0). Beyond that the crystal would leave this path. It may fail there, or turn into a less symmetric form that carries more, which wasn't followed.", "r2SCAN": 20.0, "PBEsol": 22.5, "RPBE": 20.0}, {"member": "shear on (0 0 0 1) along [-1 2 -1 0]", "r2SCAN": 17.5, "PBEsol": 17.5, "RPBE": 16.9}, {"member": "shear on (1 0 -1 1) along [-1 2 -1 0]", "note": "In r²SCAN the path becomes unstable at about 22.5% strain and 13.6 GPa, which is 96% of its highest stress, by a long elastic wave that runs along about (-0.9, -0.1, 0.4) in x, y and z and moves the atoms along (-0.5, 0.3, -0.8). Beyond that the crystal would leave this path. It may fail there, or turn into a less symmetric form that carries more, which wasn't followed.", "r2SCAN": 25.7, "PBEsol": 24.5, "RPBE": 24.5}, {"member": "shear on (1 1 -2 0) along [0 0 0 1]", "r2SCAN": 17.5, "PBEsol": 17.5, "RPBE": 16.4}], "agreement": {"margin": 2.0, "all methods": {"on_each_member's_sign": {"agree": 6, "disagree": 0}, "on_each_pair's_order": {"agree": 7, "disagree": 0, "too_close_to_tell": 8}}, "PBEsol against r2SCAN": {"on_each_member's_sign": {"agree": 6, "disagree": 0}, "on_each_pair's_order": {"agree": 7, "disagree": 0, "too_close_to_tell": 8}, "mean_difference": -0.2, "mean_absolute_difference_as_percent_of_the_mean_size": 5.2, "mean_absolute_difference_in_changes_between_members_as_percent_of_their_mean_size": 56.1}, "RPBE against r2SCAN": {"on_each_member's_sign": {"agree": 6, "disagree": 0}, "on_each_pair's_order": {"agree": 11, "disagree": 0, "too_close_to_tell": 4}, "mean_difference": -0.717, "mean_absolute_difference_as_percent_of_the_mean_size": 3.6, "mean_absolute_difference_in_changes_between_members_as_percent_of_their_mean_size": 21.8}}}]}